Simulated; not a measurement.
{"series": "Diffusion of Fe along grain boundaries of Co (fcc)", "what_changes": "the boundary", "about": "These values are gathered from the members' own records, and the series may have further members that aren't given here. A pair of members is compared in the methods that have both. The methods disagree on it if two put it in opposite orders, each by more than any stated margin, and it's otherwise too close to tell if one is within that margin. Signs are counted likewise. A percentage is null where the mean size is within the margin. Agreement between methods doesn't show that they're right.", "quantities": [{"quantity": "activation energy in the easiest direction, in eV", "methods_and_checks": ["Each activation energy counts from the lowest state in its own cell, so a boundary that binds the mover can have a higher one than the crystal and still carry more. H, B, C, N and O were made to travel only as interstitials. This sort missed its lab check, of activation energies in metals. Differences between guests in one metal were off by 0.41 eV, or 148% of their measured size. Differences between metals' self-diffusion were off by 0.50 eV, or 54% of their measured size. Most guests' measurements are of the triple product, which includes segregation, and were compared with the route's top over the guest in the perfect crystal. The median of three of our higher-energy boundaries stood for a polycrystal. Each was taken in its easiest direction, though a real polycrystal needs the harder ones too."], "members": [{"member": "Σ3 (112)[1-10] symmetric tilt boundary"}, {"member": "Σ9 (221)[1-10] symmetric tilt boundary"}, {"member": "Σ5 (310)[001] symmetric tilt boundary"}]}, {"quantity": "segregation energy of the lowest state, in eV (negative where it's bound)", "methods_and_checks": ["Each activation energy counts from the lowest state in its own cell, so a boundary that binds the mover can have a higher one than the crystal and still carry more. H, B, C, N and O were made to travel only as interstitials. This sort missed its lab check, of activation energies in metals. Differences between guests in one metal were off by 0.41 eV, or 148% of their measured size. Differences between metals' self-diffusion were off by 0.50 eV, or 54% of their measured size. Most guests' measurements are of the triple product, which includes segregation, and were compared with the route's top over the guest in the perfect crystal. The median of three of our higher-energy boundaries stood for a polycrystal. Each was taken in its easiest direction, though a real polycrystal needs the harder ones too."], "members": [{"member": "Σ3 (112)[1-10] symmetric tilt boundary"}, {"member": "Σ9 (221)[1-10] symmetric tilt boundary"}, {"member": "Σ5 (310)[001] symmetric tilt boundary"}]}, {"quantity": "activation energy in the easiest direction less the perfect crystal's, in eV", "methods_and_checks": ["Each activation energy counts from the lowest state in its own cell, so a boundary that binds the mover can have a higher one than the crystal and still carry more. H, B, C, N and O were made to travel only as interstitials. This sort missed its lab check, of activation energies in metals. Differences between guests in one metal were off by 0.41 eV, or 148% of their measured size. Differences between metals' self-diffusion were off by 0.50 eV, or 54% of their measured size. Most guests' measurements are of the triple product, which includes segregation, and were compared with the route's top over the guest in the perfect crystal. The median of three of our higher-energy boundaries stood for a polycrystal. Each was taken in its easiest direction, though a real polycrystal needs the harder ones too."], "members": [{"member": "Σ3 (112)[1-10] symmetric tilt boundary"}, {"member": "Σ9 (221)[1-10] symmetric tilt boundary"}, {"member": "Σ5 (310)[001] symmetric tilt boundary"}]}, {"quantity": "activation energy of that mover's dilute flux in the easiest direction less the perfect crystal's, in eV (with the segregation energy counted)", "methods_and_checks": ["Each activation energy counts from the lowest state in its own cell, so a boundary that binds the mover can have a higher one than the crystal and still carry more. H, B, C, N and O were made to travel only as interstitials. This sort missed its lab check, of activation energies in metals. Differences between guests in one metal were off by 0.41 eV, or 148% of their measured size. Differences between metals' self-diffusion were off by 0.50 eV, or 54% of their measured size. Most guests' measurements are of the triple product, which includes segregation, and were compared with the route's top over the guest in the perfect crystal. The median of three of our higher-energy boundaries stood for a polycrystal. Each was taken in its easiest direction, though a real polycrystal needs the harder ones too."], "members": [{"member": "Σ3 (112)[1-10] symmetric tilt boundary"}, {"member": "Σ9 (221)[1-10] symmetric tilt boundary"}, {"member": "Σ5 (310)[001] symmetric tilt boundary"}]}]}